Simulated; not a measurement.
{"formula": "Sr2SnTe2S2", "space_group": "P2_1/m", "property": "Seebeck coefficient against doping and temperature", "of": {"carriers": "holes"}, "method": {"name": "Boltzmann equation at a constant relaxation time, on r²SCAN's bands with spin–orbit coupling and without rVV10", "program": "The DFT code and BoltzTraP2 26.3.1", "known_error": "In our tests on 18 doped crystals with gaps under 1 eV in r²SCAN, it missed 76 measured coefficients by 24 μV/K in the median, and nine in ten by under 100. Our checks add no k-points between the lines that a note describes, so a value can occasionally be off by several times what they show, above all where many bands cross near an edge, as in a supercell."}, "notes": ["The undoped values hang on the gap, and the coefficient above all on the assumption that electrons and holes have the same relaxation time. At 300 K they hold only for a perfect crystal, since a real one's defects can outnumber so few carriers.", "Each mass is that of one parabolic band with as many holes and the same conductivity or Seebeck coefficient. Those are of the holes alone, and count the undoped crystal's own among them.", "The values without an axis are for grains of all orientations side by side. In so low a symmetry the axes are the conductivity's principal ones, which are found anew at each doping and temperature.", "While one sign of carrier conducts, the coefficient depends on how the relaxation time changes with energy, and not on its length. The second set of values has scattering in proportion to the density of states, which in doped crystals missed measurements by more, nearly always falling short, and sometimes had the wrong sign.", "The highest power factor is sought among the dopings of 10¹⁷ to 10²¹ per cm³ that give the coefficient the carriers' own sign, and leave the Fermi level within 0.5 eV of the gap.", "Doping only moves the Fermi level in the static crystal's bands, which is crude at 10²¹ per cm³. Phonon drag and polarons are left out, and whether the crystal can be so doped or so heated isn't calculated.", "The remaining notes are on the crystal's structure and ground state.", "Without spin–orbit coupling, a narrow gap in r²SCAN+rVV10 of a compound of Sb, Te, Hg or Tl can be too wide as well as too narrow."], "caution": "Some of these results are doubtful; see the notes after them.", "values": {"net_doping_per_cm3": [1e+18, 1e+19, 1e+20, 1e+21], "seebeck_coefficient_microvolt_per_K": {"300 K": [410, 220, 81, 17], "600 K": [414, 318, 147, 37], "900 K": [-116, 273, 194, 60]}, "seebeck_coefficient_with_scattering_by_density_of_states_microvolt_per_K": {"300 K": [349, 162, 34, -23], "600 K": [355, 247, 80, -14], "900 K": [-114, 207, 120, -1]}, "seebeck_coefficient_by_axis_microvolt_per_K": {"best conducting": {"300 K": [410, 221, 79, 29], "600 K": [496, 318, 146, 53], "900 K": [-392, 364, 200, 73]}, "second": {"300 K": [402, 213, 80, -7], "600 K": [174, 310, 145, 8], "900 K": [327, 36, 186, 50]}, "third": {"300 K": [418, 228, 86, -8], "600 K": [482, 324, 148, -8], "900 K": [183, 339, 186, 5]}}, "conductivity_over_relaxation_time_1e18_per_ohm_m_s": {"300 K": [0.057, 0.55, 4.4, 21], "600 K": [0.052, 0.45, 3.9, 20], "900 K": [0.27, 0.43, 3.3, 18]}, "conductivity_over_relaxation_time_by_axis_1e18_per_ohm_m_s": {"best conducting": {"300 K": [0.11, 1.0, 8.3, 42], "600 K": [0.091, 0.85, 7.3, 41], "900 K": [0.48, 0.75, 6.3, 38]}, "second": {"300 K": [0.036, 0.34, 2.6, 12], "600 K": [0.039, 0.27, 2.3, 10], "900 K": [0.25, 0.34, 2.0, 9.4]}, "third": {"300 K": [0.028, 0.27, 2.4, 10], "600 K": [0.026, 0.24, 2.1, 8.7], "900 K": [0.083, 0.21, 1.8, 7.5]}}, "undoped_seebeck_coefficient_microvolt_per_K": {"300 K": -290, "600 K": -214, "900 K": -195}, "undoped_seebeck_coefficient_with_scattering_by_density_of_states_microvolt_per_K": {"300 K": -200, "600 K": -188, "900 K": -178}, "undoped_seebeck_coefficient_by_axis_microvolt_per_K": {"best conducting": {"300 K": -824, "600 K": -517, "900 K": -415}, "second": {"300 K": 696, "600 K": 384, "900 K": 280}, "third": {"300 K": 265, "600 K": 153, "900 K": 108}}, "undoped_conductivity_over_relaxation_time_1e18_per_ohm_m_s": {"300 K": 6.4e-05, "600 K": 0.029, "900 K": 0.29}, "undoped_conductivity_over_relaxation_time_by_axis_1e18_per_ohm_m_s": {"best conducting": {"300 K": 0.00012, "600 K": 0.055, "900 K": 0.57}, "second": {"300 K": 5.4e-05, "600 K": 0.023, "900 K": 0.22}, "third": {"300 K": 1.9e-05, "600 K": 0.0083, "900 K": 0.078}}, "undoped_carriers_of_each_sign_per_cm3": {"300 K": 410000000000000.0, "600 K": 2.1e+17, "900 K": 2.4e+18}, "fermi_level_below_the_valence_band_top_eV": {"300 K": [-0.06, 0.01, 0.12, 0.39], "600 K": [-0.18, -0.06, 0.1, 0.38], "900 K": [-0.25, -0.15, 0.05, 0.36]}, "conductivity_mass_in_electron_masses": {"300 K": [0.5, 0.51, 0.64, 1.3], "600 K": [0.61, 0.62, 0.72, 1.4], "900 K": [0.75, 0.76, 0.84, 1.5]}, "seebeck_mass_in_electron_masses": {"300 K": [0.52, 0.53, 0.61, 0.55], "600 K": [0.58, 0.59, 0.64, 0.61], "900 K": [0.64, 0.64, 0.66, 0.68]}, "highest_power_factor_over_relaxation_time_1e10_W_per_m_K2_s": {"300 K": 3.2, "600 K": 8.5, "900 K": 13}, "doping_at_that_power_factor_per_cm3": {"300 K": 4e+19, "600 K": 1e+20, "900 K": 2e+20}, "seebeck_coefficient_at_that_power_factor_microvolt_per_K": {"300 K": 131, "600 K": 142, "900 K": 155}, "gap_of_these_bands_eV": 0.52}, "structure": {"cell": {"a": 7.359, "b": 6.994, "c": 8.563, "beta": 106.45}, "sites": [["Sr", "2e", 0.2117, 0.25, 0.0574], ["Sr", "2e", 0.1758, 0.25, 0.5411], ["Sn", "2e", 0.7519, 0.25, 0.1825], ["Te", "2e", 0.5975, 0.25, 0.4313], ["Te", "2e", 0.5726, 0.25, 0.8619], ["S", "4f", 0.012, 0.4976, 0.7614]], "relaxed_in": "r²SCAN+rVV10", "starting_structure": "a guess, made by putting other elements into a known structure and scaling its cell"}, "ground_state": {"method": "r²SCAN+rVV10", "program": "dft", "energy_above_hull_meV_per_atom": 85, "magnetic_order": "none"}, "notes_on_the_results": {"notes": ["The undoped crystal's own electrons and holes change the coefficient by 10 μV/K or more up to 10¹⁸ per cm³ at 600 K and up to 10¹⁹ at 900 K, and the second set's often at heavier doping and lower temperature too. Those values, of which some even have their sign reversed, hang on the gap, and on giving electrons and holes the same relaxation time. r²SCAN usually makes a gap too narrow. HSE06 gives these bands a gap of 0.87 eV.", "The bands have a gap of 0.52 eV, against a gap of 0.58 eV without spin–orbit coupling.", "Within 0.3 eV of their top, the valence bands have maxima at Γ (one valley).", "The sums count the calculated bands' states within 1.2 eV of the band edges, with BoltzTraP2's limit on the Fermi function's argument (fd._FD_XMAX) set to 60. For the second set, our script finds the mean squared velocity at each energy in bins of 0.005 meV, on up to eight randomly shifted k-meshes.", "BoltzTraP2 interpolated the bands from 3,031 k-points that symmetry leaves distinct, and misses further points near the edges by about 1 meV. The crystal's lattice planes lie up to 8.2 Å apart, so each k-point near a band edge was put on a line of 12 across the zone, at right angles to those planes. As a check, the sums were repeated with lines of half as many, and with a Fourier series that is smoother from one line to the next, each time with other random shifts. That changes the given tables of Seebeck coefficients and conductivities by 1% or less, with a coefficient's size taken as at least 86 μV/K and at most 500.", "The remaining notes are on the crystal's structure and ground state.", "The crystal's relaxation moved far from the starting structure."]}, "run_times": {"this_property": ["r²SCAN single point (14 atoms, 24 k-points): 14 s on 4 vCPUs (AMD EPYC).", "r²SCAN single point (14 atoms, 96 k-points): 10 s on 16 vCPUs (AMD EPYC).", "r²SCAN single point with band energies, 3 runs (14 atoms, 60 k-points): from 9 s (bands at 22 k-points) to 27 s (bands at 127 k-points) on 16 vCPUs (AMD EPYC), summing to 47 s.", "r²SCAN single point with band energies (14 atoms, 60 k-points, bands at 11 k-points): 22 s on 4 vCPUs (AMD EPYC).", "r²SCAN+SOC single point with band energies, 5 runs (14 atoms, 48 k-points): from 60 s (bands at 33 k-points) to 3.8 min (bands at 227 k-points) on 16 vCPUs (Intel Xeon), summing to 11 min.", "r²SCAN+SOC single point with band energies, 10 runs (14 atoms, 48 k-points, bands at 240 k-points): 2.8 to 6.8 min each on 16 vCPUs (Intel Xeon), summing to 46 min.", "BoltzTraP2, band interpolation and Boltzmann transport, 3 runs (14 atoms, 6 bands): from 48 s to 1.9 min (both of those: 3,031 irreducible k-points) on 4 vCPUs (AMD EPYC), summing to 4.1 min.", "BoltzTraP2, band interpolation and search for valleys (14 atoms, 6 bands, 637 irreducible k-points): 13 s on 4 vCPUs (AMD EPYC).", "Together these used 16 vCPU-hours."]}}